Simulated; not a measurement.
{"material": "P-1 Fe₃Al₂Si₃(001) on R-3m Bi₂Te₃(0001)", "family": "junctions of semiconductors and insulators", "design": {"substrate": "Bi2Te3", "film": "Fe3Al2Si3", "fit": 1}, "method": "One abrupt interface between two stoichiometric slabs in vacuum, at 0 K, with the film strained to the substrate. Indices are on the axes of each space group's standard setting. Each crystal was relaxed beforehand in r²SCAN+rVV10 in VASP. The learned potential PET-MAD ranked its faces and endings, and with D3 chose the arrangement, and but for magnetic metals and some other magnets set the film's thinning and inner displacements and each slab's far face, which DFT holds as they are. r²SCAN+rVV10 in our DFT code (PAW, 480 eV, dipole correction) relaxed up to 6 Å on each side of the interface, and the same atoms of each slab alone, for up to three pairs of endings. The values are those of the pair with the highest work of separation less the cost of its two cuts, which is the potential's less what the bare slabs gain in DFT. Band edges are those of the unstrained bulk crystals in HSE06, plus any spin–orbit shift, lined up by the atoms' potentials in each slab's middle, and followed to the interface along any field there. The spin–orbit shifts of Bi₂Te₃ are HSE06's own, on that build. They're how far the whole zone's edges move, against the mean potential, when the coupling is turned on.", "check_against_measurements": {"summary": "The valence offsets were compared with published measurements on 103 pairs, whatever face was measured, and the conduction offsets on 40, many of them derived from measured gaps. They were 0.91 and 0.93 eV off (root mean square). Half of the valence offsets were within 0.38 eV, but 19 missed by over 1 eV, and the worst by 3.9 eV. Sorted afterwards, those with a face that is said to be made neutral by a partly filled plane, or with a warning of a field, did no better than predicting no change, and those with a gap of over 6 eV were about 1.2 eV off. The work and the dipole are unchecked. About a fifth of the library was added after this comparison: most of its magnets, ordered alloys and semimetals, every crystal of over 24 atoms, and those with Pr, Nd or a noble gas.", "properties": {"valence offset": {"bar": "missed, with a mean error in a change of 0.92 eV, against a bar of 0.35 and 1.76 for predicting no change", "least_change_taken_as_resolved": "0.95 eV"}, "conduction offset": {"bar": "missed, with a mean error in a change of 0.70 eV, against a bar of 0.35 and 1.42 for predicting no change", "least_change_taken_as_resolved": "0.95 eV"}}}, "known_limit": "Our DFT code often warns that a k-mesh, which is shifted off Γ, lacks the crystal's symmetry. For 107 bulk crystals with that warning, the HSE06 gaps were within 0.1 eV of VASP's. Its effect on the slabs is untested.", "warnings": ["Nothing tests how far the two crystals would react in time, or whether this interface could be grown. Other faces, endings or oxygen contents can give very different values."], "caution": "Some of these results are doubtful; see the notes after them.", "substrate": {"formula": "Bi2Te3", "space_group": "R-3m", "lattice_lengths_A": [4.393, 4.393, 31.582], "face": "(0001)", "cells_in_the_ending": 1, "outer_planes_before_relaxing": "Te, Bi at 1.7 Å", "on_the_relaxed_bare_face": "each element's outermost atom lies at a depth of 0.0 Å for Te and 1.7 Å for Bi", "hse06_gap_eV": 0.08, "r2scan_rvv10_gap_without_spin_orbit_coupling_eV": 0.72, "spin_orbit_coupling_included": true, "bare_ionisation_energy_eV": 5.3, "bare_electron_affinity_eV": 5.21}, "film": {"formula": "Fe3Al2Si3", "space_group": "P-1", "lattice_lengths_A": [4.556, 6.258, 7.379], "face": "(001)", "cells_in_the_ending": 1, "outer_planes_before_relaxing": "Al, Fe at 0.7 Å, Si at 1.1 Å, FeAl at 2.1 Å", "on_the_relaxed_bare_face": "each element's outermost atom lies at a depth of 0.0 Å for Al, 0.6 Å for Fe and 0.9 Å for Si", "note": "The lattice lengths are the unstrained crystal's, and the bare levels the strained film's.", "hse06_gap_eV": 0.98, "r2scan_rvv10_gap_without_spin_orbit_coupling_eV": 0.41, "spin_orbit_coupling_included": false, "bare_ionisation_energy_eV": 4.71, "bare_electron_affinity_eV": 3.73}, "fit": "3 cells of Fe₃Al₂Si₃(001) on 5 of Bi₂Te₃(0001), with [100] along [1-210], in 83.6 Å² and 267 atoms; the film is strained by +4.4% and −4.7% in the plane and +0.3% along its normal", "values": {"valence_offset_eV": null, "conduction_offset_eV": null, "work_of_separation_J_per_m2": 1.23, "shortest_distance_across_A": 2.48, "interface_dipole_eV": null, "alignment": null}, "standard_errors": {"valence_offset_eV": null, "conduction_offset_eV": null, "interface_dipole_eV": null}, "definitions": {"valence_offset_eV": "The film's valence edge less the substrate's.", "conduction_offset_eV": "The film's conduction edge less the substrate's.", "work_of_separation_J_per_m2": "The energy to part the interface into two relaxed slabs, with the film still strained.", "shortest_distance_across_A": "The shortest distance between an atom of the substrate and one of the film.", "interface_dipole_eV": "How far joining raises the film's levels against the substrate's, from where a common vacuum level puts them.", "standard_errors": "Rough allowances for tied endings, a field in a slab, charge in r²SCAN's bands or a semimetal's gap on the k-mesh. They aren't statistical, and leave out the method's own error."}, "search": ["the learned potential PET-MAD, with D3's dispersion, relaxed 32 placings, and has a work of separation of 1.35 J/m² for this one", "Bi₂Te₃ ends, before relaxing and in one cell of its face, in Te, Bi at 1.7 Å", "Fe₃Al₂Si₃ ends, before relaxing and in one cell of its face, in Al, Fe at 0.7 Å, Si at 1.1 Å, FeAl at 2.1 Å"], "other_endings": [], "bonding": "shortest distance across 2.48 Å (Fe–Te, the film's atom first); contacts within 1.17 times their covalent radii and 0.7 Å of both atoms' shortest: Fe–Te 6.0 per nm² at 2.48–2.66 Å, Al–Te 4.8 per nm² at 2.79–3.02 Å", "structure": {"cell_A": [[4.393, 0.0, 0.0], [-2.197, 19.023, 0.0], [0.0, 0.0, 71.68]], "symbols": "Te Bi Te Bi Te Te Bi Te Bi Te Te Bi Te Bi Te Te Bi Te Bi Te Te Bi Te Bi Te Te Bi Te Bi Te Te Bi Te Bi Te Te Bi Te Bi Te Te Bi Te Bi Te Te Bi Te Bi Te Te Bi Te Bi Te Te Bi Te Bi Te Te Bi Te Bi Te Te Bi Te Bi Te Te Bi Te Bi Te Al Fe Si Fe Al Si Fe Si Si Fe Si Al Fe Si Fe Al Al Fe Si Fe Al Si Fe Si Si Fe Si Al Fe Si Fe Al Al Fe Si Fe Al Si Fe Si Si Fe Si Al Fe Si Fe Al Al Fe Si Fe Al Si Fe Si Si Fe Si Al Fe Si Fe Al Al Fe Si Fe Al Si Fe Si Si Fe Si Al Fe Si Fe Al Al Fe Si Fe Al Si Fe Si Si Fe Si Al Fe Si Fe Al Al Fe Si Fe Al Si Fe Si Si Fe Si Al Fe Si Fe Al Al Fe Si Fe Al Si Fe Si Si Fe Si Al Fe Si Fe Al Al Fe Si Fe Al Si Fe Si Si Fe Si Al Fe Si Fe Al Al Fe Si Fe Al Si Fe Si Si Fe Si Al Fe Si Fe Al Al Fe Si Fe Al Si Fe Si Si Fe Si Al Fe Si Fe Al Al Fe Si Fe Al Si Fe Si Si Fe Si Al Fe Si Fe Al", "substrate_atoms": 75, "positions_from_the_learned_potential_A": [[0.01, 0.0, 6.9], [2.2, 1.27, 8.61], [0.0, 2.54, 10.68], [0.0, 0.0, 12.71], [2.2, 1.27, 14.43], [0.0, 2.54, 17.44], [2.2, 3.8, 19.16], [2.2, 1.27, 21.2], [0.0, 2.54, 23.24], [2.2, 3.8, 24.96], [2.2, 1.27, 27.97], [-0.0, 2.54, 29.69], [2.15, 18.92, 31.99], [2.12, 1.41, 33.81], [-0.04, 2.76, 35.53], [2.2, 3.81, 6.9], [0.01, 5.08, 8.61], [2.2, 6.34, 10.68], [2.2, 3.8, 12.71], [-0.0, 5.07, 14.43], [2.2, 6.34, 17.44], [-0.0, 7.61, 19.16], [-0.0, 5.07, 21.2], [2.2, 6.34, 23.24], [-0.0, 7.61, 24.96], [0.0, 5.07, 27.97], [2.2, 6.34, 29.69], [2.23, 3.8, 31.73], [0.07, 5.21, 33.58], [2.3, 6.37, 35.46], [0.01, 7.61, 6.9], [2.2, 8.88, 8.61], [0.0, 10.15, 10.68], [0.0, 7.61, 12.71], [2.2, 8.88, 14.43], [0.0, 10.15, 17.44], [2.2, 11.41, 19.16], [2.2, 8.88, 21.2], [0.0, 10.15, 23.24], [2.2, 11.41, 24.96], [2.2, 8.88, 27.97], [-0.0, 10.15, 29.69], [0.03, 7.65, 31.7], [2.32, 9.29, 34.18], [-1.02, 9.87, 37.0], [2.2, 11.42, 6.9], [0.01, 12.69, 8.61], [2.2, 13.95, 10.68], [2.2, 11.41, 12.71], [-0.0, 12.68, 14.43], [2.2, 13.95, 17.44], [-0.0, 15.22, 19.16], [0.0, 12.68, 21.2], [2.2, 13.95, 23.24], [-0.0, 15.22, 24.96], [0.0, 12.68, 27.97], [2.2, 13.95, 29.69], [2.25, 11.44, 31.56], [0.19, 11.63, 33.84], [2.41, 13.25, 35.53], [0.01, 15.22, 6.9], [2.2, 16.49, 8.61], [0.0, 17.76, 10.68], [0.0, 15.22, 12.71], [2.2, 16.49, 14.43], [0.0, 17.75, 17.44], [2.2, 19.02, 19.16], [2.2, 16.49, 21.2], [0.0, 17.75, 23.24], [2.2, 19.02, 24.96], [2.2, 16.49, 27.97], [-0.0, 17.75, 29.69], [-0.12, 15.19, 31.86], [2.05, 16.35, 33.75], [-0.28, 17.88, 35.58], [-0.65, 11.6, 64.78], [1.54, 11.37, 64.15], [2.67, 9.41, 63.88], [0.5, 9.3, 63.11], [2.18, 13.32, 63.08], [0.23, 11.51, 62.31], [2.48, 10.61, 61.82], [-0.68, 8.23, 61.65], [1.51, 8.8, 61.04], [-0.88, 12.84, 60.71], [1.41, 11.95, 60.23], [-0.78, 10.29, 59.77], [1.12, 14.13, 59.49], [-1.03, 13.89, 58.65], [0.29, 11.93, 58.29], [1.29, 9.65, 58.3], [2.5, 11.66, 57.51], [-0.89, 9.39, 57.52], [1.15, 13.76, 57.15], [-1.0, 13.55, 56.31], [0.2, 11.02, 56.04], [2.4, 9.39, 55.54], [0.28, 8.53, 55.09], [2.25, 12.58, 54.75], [0.05, 13.09, 54.24], [1.29, 10.8, 53.89], [-0.84, 9.94, 53.45], [1.37, 8.3, 52.95], [-1.1, 12.12, 52.68], [1.14, 11.9, 51.83], [2.46, 9.94, 51.47], [-0.2, 14.01, 51.48], [0.28, 9.67, 50.7], [2.01, 13.74, 50.7], [-1.07, 11.77, 50.34], [1.17, 11.56, 49.5], [2.37, 9.03, 49.22], [0.91, 13.74, 48.72], [-1.21, 12.88, 48.28], [0.03, 10.59, 47.93], [2.22, 11.1, 47.42], [-0.94, 8.81, 47.08], [1.33, 7.94, 46.63], [-0.12, 12.65, 46.13], [1.07, 10.13, 45.86], [-1.08, 9.91, 45.01], [0.23, 7.94, 44.65], [1.96, 12.01, 44.66], [-1.21, 14.02, 43.88], [-0.21, 11.75, 43.88], [1.1, 9.78, 43.52], [-1.07, 9.55, 42.68], [0.86, 13.39, 42.42], [3.01, 11.74, 41.97], [0.88, 10.86, 41.47], [2.15, 8.56, 41.15], [-0.06, 9.1, 40.54], [1.96, 13.06, 40.32], [-0.24, 12.23, 39.89], [2.07, 10.56, 39.39], [3.05, 8.21, 38.99], [0.84, 7.7, 38.29], [2.86, 12.24, 37.95], [0.63, 12.39, 37.44], [3.01, 5.25, 64.78], [0.81, 5.03, 64.15], [1.93, 3.07, 63.88], [-0.23, 2.96, 63.11], [1.45, 6.98, 63.08], [-0.5, 5.16, 62.31], [1.75, 4.27, 61.82], [2.98, 1.89, 61.65], [0.78, 2.46, 61.04], [2.78, 6.5, 60.71], [0.67, 5.61, 60.23], [2.88, 3.95, 59.77], [0.39, 7.79, 59.49], [2.63, 7.55, 58.65], [-0.45, 5.58, 58.29], [0.55, 3.31, 58.3], [1.77, 5.32, 57.51], [2.77, 3.05, 57.52], [0.42, 7.42, 57.15], [2.66, 7.21, 56.31], [-0.54, 4.68, 56.04], [1.67, 3.05, 55.54], [3.94, 2.19, 55.09], [1.52, 6.24, 54.75], [-0.69, 6.74, 54.24], [0.55, 4.46, 53.89], [2.82, 3.59, 53.45], [0.64, 1.96, 52.95], [2.56, 5.77, 52.68], [0.41, 5.56, 51.83], [1.72, 3.59, 51.47], [3.46, 7.66, 51.48], [3.94, 3.33, 50.7], [1.28, 7.4, 50.7], [2.59, 5.43, 50.34], [0.44, 5.22, 49.5], [1.63, 2.69, 49.22], [0.18, 7.4, 48.72], [2.45, 6.54, 48.28], [3.69, 4.25, 47.93], [1.48, 4.75, 47.42], [2.72, 2.47, 47.08], [0.6, 1.6, 46.63], [3.54, 6.31, 46.13], [0.34, 3.78, 45.86], [2.58, 3.57, 45.01], [3.89, 1.6, 44.65], [1.23, 5.67, 44.66], [2.45, 7.68, 43.88], [3.45, 5.41, 43.88], [0.37, 3.44, 43.52], [2.63, 3.2, 42.67], [0.13, 7.03, 42.41], [2.35, 5.38, 41.91], [0.23, 4.53, 41.44], [1.58, 2.12, 41.12], [3.77, 2.75, 40.52], [1.26, 6.77, 40.33], [3.47, 5.94, 39.79], [1.72, 3.96, 39.09], [2.64, 1.62, 39.08], [0.52, 1.61, 38.28], [2.13, 5.92, 37.9], [-0.07, 5.16, 37.39], [0.08, 17.94, 64.78], [2.27, 17.71, 64.15], [-0.99, 15.75, 63.88], [1.23, 15.64, 63.11], [0.71, 0.64, 63.08], [0.97, 17.85, 62.31], [-1.18, 16.95, 61.82], [0.05, 14.58, 61.65], [2.24, 15.14, 61.04], [2.05, 0.16, 60.71], [2.14, 18.29, 60.23], [-0.05, 16.63, 59.77], [4.05, 1.45, 59.49], [1.9, 1.21, 58.65], [1.02, 18.27, 58.29], [2.02, 16.0, 58.3], [-1.16, 18.0, 57.51], [-0.16, 15.73, 57.52], [4.08, 1.08, 57.15], [1.93, 0.87, 56.31], [0.93, 17.36, 56.04], [-1.26, 15.73, 55.54], [1.01, 14.87, 55.09], [-1.41, 18.92, 54.75], [2.97, 0.4, 54.24], [2.02, 17.14, 53.89], [-0.11, 16.28, 53.45], [2.1, 14.64, 52.95], [-0.37, 18.46, 52.68], [1.87, 18.24, 51.83], [-1.21, 16.28, 51.47], [2.72, 1.32, 51.48], [1.01, 16.01, 50.7], [0.55, 1.06, 50.7], [-0.34, 18.11, 50.34], [1.9, 17.9, 49.5], [-1.29, 15.37, 49.22], [3.84, 1.06, 48.72], [1.72, 0.2, 48.28], [0.76, 16.93, 47.93], [-1.45, 17.44, 47.42], [-0.21, 15.15, 47.08], [2.06, 14.29, 46.63], [0.61, 18.99, 46.13], [1.8, 16.47, 45.86], [-0.35, 16.25, 45.01], [0.96, 14.29, 44.65], [-1.7, 18.36, 44.66], [1.72, 1.34, 43.88], [0.52, 18.09, 43.88], [1.83, 16.12, 43.52], [-0.31, 15.88, 42.68], [3.81, 0.69, 42.4], [-0.59, 18.06, 41.96], [1.71, 17.16, 41.46], [-1.45, 14.85, 41.14], [0.73, 15.44, 40.56], [0.58, 0.35, 40.33], [0.6, 18.48, 39.88], [-1.42, 16.76, 39.2], [-0.41, 14.36, 39.08], [1.84, 14.38, 38.38], [-0.66, 18.57, 37.97], [1.54, 18.61, 37.52]], "relaxed_positions_A": [[0.01, 0.0, 6.9], [2.2, 1.27, 8.61], [0.0, 2.54, 10.68], [0.0, 0.0, 12.71], [2.2, 1.27, 14.43], [0.0, 2.54, 17.44], [2.2, 3.8, 19.16], [2.2, 1.27, 21.2], [0.0, 2.54, 23.24], [2.2, 3.8, 24.96], [2.2, 1.27, 27.97], [0.0, 2.54, 29.69], [2.16, 18.93, 31.97], [2.11, 1.39, 33.86], [-0.06, 2.76, 35.52], [2.2, 3.81, 6.9], [0.01, 5.08, 8.61], [2.2, 6.34, 10.68], [2.2, 3.8, 12.71], [0.0, 5.07, 14.43], [2.2, 6.34, 17.44], [0.0, 7.61, 19.16], [0.0, 5.07, 21.2], [2.2, 6.34, 23.24], [0.0, 7.61, 24.96], [0.0, 5.07, 27.97], [2.2, 6.34, 29.69], [2.23, 3.77, 31.72], [0.01, 5.2, 33.58], [2.23, 6.35, 35.48], [0.01, 7.61, 6.9], [2.2, 8.88, 8.61], [0.0, 10.15, 10.68], [0.0, 7.61, 12.71], [2.2, 8.88, 14.43], [0.0, 10.15, 17.44], [2.2, 11.41, 19.16], [2.2, 8.88, 21.2], [0.0, 10.15, 23.24], [2.2, 11.41, 24.96], [2.2, 8.88, 27.97], [0.0, 10.15, 29.69], [0.04, 7.64, 31.68], [2.42, 9.32, 34.23], [-0.86, 9.88, 37.04], [2.2, 11.42, 6.9], [0.01, 12.69, 8.61], [2.2, 13.95, 10.68], [2.2, 11.41, 12.71], [0.0, 12.68, 14.43], [2.2, 13.95, 17.44], [0.0, 15.22, 19.16], [0.0, 12.68, 21.2], [2.2, 13.95, 23.24], [0.0, 15.22, 24.96], [0.0, 12.68, 27.97], [2.2, 13.95, 29.69], [2.25, 11.43, 31.54], [0.24, 11.64, 33.82], [2.48, 13.22, 35.52], [0.01, 15.22, 6.9], [2.2, 16.49, 8.61], [0.0, 17.76, 10.68], [0.0, 15.22, 12.71], [2.2, 16.49, 14.43], [0.0, 17.75, 17.44], [2.2, 19.02, 19.16], [2.2, 16.49, 21.2], [0.0, 17.75, 23.24], [2.2, 19.02, 24.96], [2.2, 16.49, 27.97], [0.0, 17.75, 29.69], [-0.11, 15.19, 31.88], [2.05, 16.38, 33.76], [-0.27, 17.82, 35.61], [-0.67, 11.6, 64.8], [1.53, 11.38, 64.17], [2.65, 9.42, 63.91], [0.48, 9.31, 63.14], [2.16, 13.33, 63.11], [0.22, 11.51, 62.34], [2.46, 10.61, 61.84], [-0.69, 8.24, 61.68], [1.5, 8.81, 61.07], [-0.9, 12.85, 60.74], [1.39, 11.96, 60.25], [-0.8, 10.29, 59.8], [1.11, 14.13, 59.52], [-1.04, 13.9, 58.68], [0.27, 11.93, 58.32], [1.27, 9.66, 58.32], [2.49, 11.66, 57.54], [-0.91, 9.39, 57.55], [1.14, 13.77, 57.18], [-1.01, 13.55, 56.34], [0.18, 11.03, 56.07], [2.39, 9.39, 55.57], [0.26, 8.53, 55.12], [2.24, 12.58, 54.78], [0.03, 13.09, 54.27], [1.27, 10.8, 53.92], [-0.85, 9.94, 53.48], [1.35, 8.31, 52.98], [-1.11, 12.12, 52.7], [1.13, 11.91, 51.86], [2.44, 9.94, 51.5], [-0.22, 14.01, 51.5], [0.26, 9.67, 50.72], [1.99, 13.75, 50.73], [-1.08, 11.78, 50.36], [1.16, 11.56, 49.52], [2.35, 9.04, 49.25], [0.9, 13.75, 48.75], [-1.23, 12.88, 48.3], [0.01, 10.59, 47.96], [2.2, 11.1, 47.45], [-0.95, 8.81, 47.1], [1.32, 7.95, 46.66], [-0.14, 12.66, 46.16], [1.06, 10.13, 45.88], [-1.1, 9.92, 45.04], [0.22, 7.95, 44.68], [1.95, 12.02, 44.68], [-1.23, 14.02, 43.9], [-0.23, 11.75, 43.91], [1.09, 9.79, 43.54], [-1.08, 9.57, 42.71], [0.85, 13.39, 42.45], [3.01, 11.73, 41.98], [0.89, 10.86, 41.48], [2.11, 8.64, 41.17], [-0.1, 9.09, 40.59], [1.95, 13.1, 40.34], [-0.26, 12.27, 39.92], [2.01, 10.59, 39.34], [3.02, 8.23, 39.02], [0.84, 7.81, 38.34], [2.85, 12.29, 37.94], [0.63, 12.52, 37.48], [2.99, 5.26, 64.8], [0.79, 5.03, 64.17], [1.92, 3.08, 63.91], [-0.25, 2.97, 63.14], [1.43, 6.99, 63.11], [-0.51, 5.17, 62.34], [1.73, 4.27, 61.84], [2.97, 1.9, 61.68], [0.76, 2.47, 61.07], [2.77, 6.5, 60.74], [0.66, 5.61, 60.25], [2.86, 3.95, 59.8], [0.37, 7.79, 59.52], [2.62, 7.56, 58.68], [-0.46, 5.59, 58.32], [0.54, 3.32, 58.32], [1.75, 5.32, 57.54], [2.75, 3.05, 57.55], [0.41, 7.43, 57.18], [2.65, 7.21, 56.34], [-0.55, 4.69, 56.07], [1.66, 3.05, 55.57], [3.92, 2.19, 55.12], [1.5, 6.24, 54.78], [-0.7, 6.75, 54.27], [0.54, 4.46, 53.92], [2.81, 3.6, 53.48], [0.62, 1.97, 52.98], [2.55, 5.78, 52.7], [0.39, 5.57, 51.86], [1.71, 3.6, 51.5], [3.44, 7.67, 51.5], [3.92, 3.33, 50.72], [1.26, 7.4, 50.73], [2.58, 5.44, 50.36], [0.42, 5.22, 49.52], [1.62, 2.7, 49.25], [0.16, 7.4, 48.75], [2.43, 6.54, 48.3], [3.67, 4.25, 47.96], [1.47, 4.76, 47.45], [2.71, 2.47, 47.1], [0.58, 1.61, 46.66], [3.52, 6.32, 46.16], [0.32, 3.79, 45.88], [2.56, 3.57, 45.04], [3.88, 1.61, 44.68], [1.22, 5.68, 44.68], [2.43, 7.68, 43.9], [3.43, 5.41, 43.91], [0.35, 3.45, 43.54], [2.61, 3.22, 42.7], [0.12, 7.03, 42.45], [2.33, 5.38, 41.93], [0.23, 4.54, 41.46], [1.55, 2.16, 41.14], [3.74, 2.75, 40.57], [1.21, 6.82, 40.34], [3.42, 6.0, 39.85], [1.64, 4.02, 39.16], [2.63, 1.65, 39.09], [0.5, 1.65, 38.34], [2.08, 5.98, 37.93], [-0.11, 5.34, 37.46], [0.06, 17.94, 64.8], [2.26, 17.72, 64.17], [-1.01, 15.76, 63.91], [1.22, 15.65, 63.14], [0.7, 0.65, 63.11], [0.95, 17.85, 62.34], [-1.2, 16.95, 61.84], [0.04, 14.58, 61.68], [2.23, 15.15, 61.07], [2.03, 0.16, 60.74], [2.12, 18.3, 60.25], [-0.07, 16.63, 59.8], [4.04, 1.45, 59.52], [1.89, 1.21, 58.68], [1.0, 18.27, 58.32], [2.0, 16.0, 58.32], [-1.17, 18.0, 57.54], [-0.18, 15.74, 57.55], [4.07, 1.09, 57.18], [1.91, 0.87, 56.34], [0.91, 17.37, 56.07], [-1.27, 15.74, 55.57], [1.0, 14.87, 55.12], [-1.42, 18.93, 54.78], [2.96, 0.41, 54.27], [2.0, 17.14, 53.92], [-0.12, 16.28, 53.48], [2.09, 14.65, 52.98], [-0.38, 18.46, 52.7], [1.86, 18.25, 51.86], [-1.22, 16.28, 51.5], [2.71, 1.33, 51.5], [1.0, 16.01, 50.72], [0.53, 1.06, 50.73], [-0.35, 18.12, 50.36], [1.89, 17.91, 49.52], [-1.31, 15.38, 49.25], [3.83, 1.06, 48.75], [1.7, 0.2, 48.3], [0.75, 16.94, 47.96], [-1.46, 17.44, 47.45], [-0.22, 15.15, 47.1], [2.05, 14.29, 46.66], [0.59, 19.0, 46.16], [1.79, 16.47, 45.88], [-0.36, 16.26, 45.04], [0.95, 14.29, 44.68], [-1.71, 18.36, 44.68], [1.7, 1.34, 43.9], [0.5, 18.1, 43.91], [1.82, 16.13, 43.54], [-0.33, 15.89, 42.71], [3.8, 0.69, 42.43], [-0.59, 18.06, 41.96], [1.7, 17.17, 41.49], [-1.48, 14.91, 41.15], [0.71, 15.45, 40.61], [0.55, 0.39, 40.35], [0.56, 18.53, 39.91], [-1.5, 16.83, 39.23], [-0.39, 14.4, 39.08], [1.85, 14.44, 38.42], [-0.67, 18.6, 37.96], [1.53, 18.69, 37.55]], "largest_force_eV_per_A": 0.041}, "notes_on_the_results": {"warnings": ["Spin–orbit coupling may close or invert Bi₂Te₃'s gap, so its edges may be out by a few tenths of an eV.", "Alone, the slab of Fe₃Al₂Si₃ has states deep in its gap, as a face that isn't fully reconstructed does. Its bare levels, the dipole and the work may therefore be far from a real surface's, and so may the line-up where the crystals hardly bond.", "The joined cell has rearranged, moving an atom of Te in Bi₂Te₃ by 1.8 Å, and another search could end elsewhere.", "The comparison with measurements had no search of the whole zone, and took every spin–orbit shift from r²SCAN, so it doesn't test how the edges of Bi₂Te₃ are found here."], "why_null": "Values of valence_offset_eV, conduction_offset_eV, interface_dipole_eV and alignment that aren't known to be sound are left out."}, "run_times": ["structure search with the learned potential PET-MAD and D3 (267 atoms): 415 s on 16 vCPUs (Intel Xeon).", "r²SCAN+rVV10 potentials and edges of a bulk crystal in our DFT code, 2 runs (5 to 16 atoms): 7 s each on 16 vCPUs (AMD EPYC).", "HSE06 band edges of a bulk crystal in our DFT code, 2 runs (5 to 16 atoms): 9 to 10 s each on 16 vCPUs (AMD EPYC).", "r²SCAN+rVV10 relaxation of a slab in our DFT code, 3 runs (75 to 267 atoms): 38 to 2,017 s each on 16 vCPUs (AMD EPYC, Intel Xeon).", "r²SCAN+rVV10 single point of a slab in our DFT code (267 atoms): 579 s on 60 vCPUs (Intel Xeon).", "r²SCAN+rVV10 single point of a slab in our DFT code, 2 runs (75 to 192 atoms): 50 to 301 s each on 16 vCPUs (AMD EPYC, Intel Xeon).", "HSE06 band edges of Bi₂Te₃, at listed points and over the zone, in our DFT code (5 atoms): 14 s on 16 vCPUs (AMD EPYC).", "HSE06 band edges of Bi₂Te₃ over the zone, without and with spin–orbit coupling, each started from r²SCAN, in our DFT code (5 atoms): 174 s on 16 vCPUs (Intel Xeon).", "HSE06 band edges of Fe₃Al₂Si₃, at listed points and over the zone, in our DFT code (16 atoms): 29 s on 16 vCPUs (Intel Xeon)."]}